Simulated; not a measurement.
{"formula": "ScZr2Ni3", "space_group": "P4/mmm", "property": "plasma frequency and Fermi velocity", "method": {"name": "r²SCAN", "program": "The DFT code and BoltzTraP2 26.3.1", "known_error": "In our tests on 28 metals, its plasma frequencies missed the measured ones by 13% in the median and were mostly too high, most of all in the magnets Fe and FeSn, at 1.7 and 2.6 times the measured."}, "notes": ["BoltzTraP2 interpolated the bands from 1280 irreducible k-points. The sums over the Fermi surface are at 300 K, without spin–orbit coupling. The plasma frequency is Drude's, unscreened. All electrons are taken to have one mean free path λ, which isn't calculated. Correlations that make electrons heavier are left out."], "structure": {"cell": {"a": 3.182, "c": 9.574}, "sites": [["Sc", "1a", 0, 0, 0], ["Zr", "2g", 0, 0, 0.3314], ["Ni", "1d", 0.5, 0.5, 0.5], ["Ni", "2h", 0.5, 0.5, 0.1726]], "relaxed_in": "r²SCAN", "starting_structure": "a guess, made by putting other elements into a known structure and scaling its cell"}, "values": {"plasma_frequency_eV": 5.23, "rms_fermi_velocity_1e5_m_per_s": 4.35, "resistivity_times_mean_free_path_1e-16_ohm_m2": 8.25, "lowest_plasma_frequency_eV": 4.26, "highest_plasma_frequency_eV": 5.65, "resistivity_times_mean_free_path_along_best_axis_1e-16_ohm_m2": 7.17, "resistivity_times_mean_free_path_along_worst_axis_1e-16_ohm_m2": 11.8}, "ground_state": {"method": "r²SCAN", "program": "dft", "energy_above_hull_meV_per_atom": 93, "magnetic_order": "none"}, "notes_on_the_results": {"notes": ["The plasma frequency is 5.65 eV in the ab plane and 4.26 along c, with a root mean square of 5.23. On their own k-mesh, these sums have 0.90 states per eV and atom at the Fermi level.", "The resistivity times λ is 7.17 × 10⁻¹⁶ Ω m² in the ab plane and 11.8 along c, with a harmonic mean of 8.25."]}, "run_times": {"this_property": ["r²SCAN single point with band energies, 5 runs (6 atoms, 432 k-points): from 12 s (bands at 84 k-points) to 24 s (bands at 320 k-points) on 4 vCPUs (AMD EPYC), summing to 98 s.", "r²SCAN single point with band energies, 2 runs (6 atoms, 432 k-points): 12 s (bands at 507 k-points) and 14 s (bands at 1,280 k-points) on 16 vCPUs (AMD EPYC).", "BoltzTraP2, band interpolation and Boltzmann transport, 4 runs (6 atoms, 6 bands): from 7 s (84 irreducible k-points) to 15 s (1,280 irreducible k-points) on 4 vCPUs (AMD EPYC), summing to 36 s.", "Together these used 16 vCPU-minutes."]}}